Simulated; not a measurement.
{"title": "Ordered monolayers of R–SiMe₂(NMe₂) (R = dodecyl) on 4H-SiC(0001), with one OH on each top Si atom", "method": "Plane-wave PAW DFT in VASP 6.6.1, at 0 K with no vibrations. rev-vdW-DF2 relaxed the structures, and r²SCAN+rVV10, optB88-vdW and BEEF-vdW are single points on those. The three vdW-DFs use VASP's recommended PAW datasets at 500 eV, and r²SCAN+rVV10 harder ones at 600 eV. The single points have real-space projectors, a dipole correction and on a metal a finer mesh of k-points than the relaxations. Smearing is Gaussian, of 0.15 eV on a metal and otherwise 0.03, and energies are extrapolated to none. At each density, rigid molecules with extended chains were packed from random starts, the learned potential PET-MAD-S with D3 relaxed and varied the best of those, and DFT relaxed the lowest few. The free molecule is the lowest of up to four conformers, with its chain extended. Where a layer seemed to lie too high it had a further start, which was built from a like layer with another tail or on a like face, or came from a longer search on the potential.", "known_errors": "This kind of calculation missed our marks against measured monolayers, each of which was compared at its measured density, or else at the one with the lowest energy per molecule. For 33 layers the change of work function was off by 0.5 to 0.6 eV (69 to 87%, by the functional), mostly too negative, which is about as poor as guessing one value. Only 8 of those were measured from a clean face, and there rev-vdW-DF2 was off by 0.4 eV (56%). The tilts of 22 were off by 23° (109%), mostly too large. The thicknesses of 13 were off by 18%, and the densities of 18 by 19%, both mostly too small. The energies are unchecked. A second, harder search of 55 random layers found a packing over 0.1 eV lower for 3 of them, by up to 0.3 eV (16%). It moved their changes of work function, which depend strongly on the packing, by about 0.14 eV (12%) on average, and by up to 1.6 eV. Finer k-points moved 16 layers' energies by at most 0.02 eV (0.3% on average). The layer is a perfect crystal with at most three molecules in its cell, on a flat face. So small a cell can space the heads unevenly, which overstates a layer's crowding. A real layer has disordered chains, domains and pinholes, and may rebuild the face, as thiolates do on Cu, Ag and Au by binding adatoms. The search started from the stated form of the head, with acidic protons free to move, so another form may be lower. No barrier to forming the layer, or to its falling apart, was calculated. The energies leave out the entropy that a gas loses on binding, and any solvent, so they don't by themselves say which density forms. ", "face": {"name": "4H-SiC(0001), with one OH on each top Si atom", "made": "The slab was cut from the bulk crystal, with 4 bilayers and an H-capped back. The lowest bilayer and its H are held. The best arrangements from annealing with the learned potential PET-MAD-S were at most 0.01 eV lower in DFT. It keeps the lattice constants of r²SCAN+rVV10, and was relaxed again in each layer's own cell.", "reference": "In some cells the clean face takes another form, which in rev-vdW-DF2 lowers its energy by 0.17 eV per nm², and changes its work function by +0.25 eV. The energies and changes of work function all count from that form, whose gain per area and vacuum level are from runs in one such cell.", "caveat": "The full, ordered layer is an idealised ending. It ends on a hexagonally stacked bilayer, which is one of this polytype's two sorts of terrace."}, "molecule": {"formula": "C₁₆H₃₇NSi", "smiles": "CN(C)[Si](C)(C)CCCCCCCCCCCC", "R": "dodecyl"}, "equation": "O–H* + R–SiMe₂(NMe₂) → O–SiMe₂R* + HNMe₂", "notation": "* marks what is on the face, and a negative energy is downhill from the clean face and the gas. A tilt is from the face's normal, and the thickness runs from the clean face's highest atom to each molecule's highest, both other than H, and is averaged over the cell's molecules. The change of work function is that of the vacuum level over the face, against that under the slab. It leaves out band bending.", "layers": [{"molecules_per_nm²": 3.05, "area_per_molecule_Å²": 32.8, "molecules_in_the_cell": 1, "k_points": "3×3", "energy_of_the_equation_per_molecule_eV": {"rev-vdW-DF2": -0.89, "r²SCAN+rVV10": -0.96, "optB88-vdW": -1.41, "BEEF-vdW": -0.61}, "energy_per_area_in_rev-vdW-DF2_eV_per_nm²": -2.7, "change_of_work_function_eV": {"rev-vdW-DF2": -0.33, "r²SCAN+rVV10": -0.3, "optB88-vdW": -0.32, "BEEF-vdW": -0.3}, "tilt_of_each_tail_degrees": [50], "thickness_Å": 12.1, "gauche_bonds_within_the_cell's_tails": 0, "each_molecule's_bonds_to_the_face_Å": ["Si–O 1.68"], "packings_relaxed_with_the_potential": 80, "DFT's_other_packings_above_it_eV_per_molecule": [0.03, 0.04, 0.06]}, {"molecules_per_nm²": 2.44, "area_per_molecule_Å²": 40.9, "molecules_in_the_cell": 1, "k_points": "2×3", "energy_of_the_equation_per_molecule_eV": {"rev-vdW-DF2": -0.83, "r²SCAN+rVV10": -0.93, "optB88-vdW": -1.35, "BEEF-vdW": -0.5}, "energy_per_area_in_rev-vdW-DF2_eV_per_nm²": -2.0, "change_of_work_function_eV": {"rev-vdW-DF2": -0.45, "r²SCAN+rVV10": -0.42, "optB88-vdW": -0.44, "BEEF-vdW": -0.43}, "tilt_of_each_tail_degrees": [62], "thickness_Å": 9.7, "gauche_bonds_within_the_cell's_tails": 0, "each_molecule's_bonds_to_the_face_Å": ["Si–O 1.68"], "packings_relaxed_with_the_potential": 80, "DFT's_other_packings_above_it_eV_per_molecule": [0.06, 0.12]}, {"molecules_per_nm²": 2.04, "area_per_molecule_Å²": 49.1, "molecules_in_the_cell": 1, "k_points": "2×3", "energy_of_the_equation_per_molecule_eV": {"rev-vdW-DF2": -1.07, "r²SCAN+rVV10": -1.14, "optB88-vdW": -1.58, "BEEF-vdW": -0.86}, "energy_per_area_in_rev-vdW-DF2_eV_per_nm²": -2.2, "change_of_work_function_eV": {"rev-vdW-DF2": -0.19, "r²SCAN+rVV10": -0.17, "optB88-vdW": -0.19, "BEEF-vdW": -0.18}, "tilt_of_each_tail_degrees": [66], "thickness_Å": 8.6, "gauche_bonds_within_the_cell's_tails": 0, "each_molecule's_bonds_to_the_face_Å": ["Si–O 1.68"], "packings_relaxed_with_the_potential": 80, "DFT's_other_packings_above_it_eV_per_molecule": [0.04, 0.11]}], "between_the_densities": {"molecules_per_nm²_with_the_lowest_energy_per_molecule": {"rev-vdW-DF2": 2.04, "r²SCAN+rVV10": 2.04, "optB88-vdW": 2.04, "BEEF-vdW": 2.04}, "one_density_is_within_0.05_eV_of_the_lowest_in_every_method": true, "energy_of_each_added_molecule_eV": {"from 2.04 to 2.44 per nm²": {"rev-vdW-DF2": 0.3, "r²SCAN+rVV10": 0.1, "optB88-vdW": -0.2, "BEEF-vdW": 1.3}, "from 2.44 to 3.05 per nm²": {"rev-vdW-DF2": -1.2, "r²SCAN+rVV10": -1.1, "optB88-vdW": -1.7, "BEEF-vdW": -1.0}}, "note": "An added molecule's energy is a small difference between two layers, which magnifies their errors several times."}, "structure_of_one_layer": {"molecules_per_nm²": 3.05, "cell_Å": [[-5.326, 3.075, 0.0], [0.0, -6.15, 0.0], [0.0, 0.0, 48.0]], "atoms_Å": ["C -2.66 1.54 2.10 held", "H -2.66 1.54 1.00 held", "Si -1.78 -3.08 2.73 held", "C -1.78 -3.07 4.62", "Si -2.66 1.54 5.26", "C -2.66 1.54 7.15", "Si -0.89 -4.62 7.79", "C -0.88 -4.64 9.68", "Si -2.66 -4.61 10.28", "O -2.64 -4.57 11.95", "H -2.50 0.68 12.32", "C 0.00 -0.00 2.10 held", "H 0.00 0.00 1.00 held", "Si -4.44 -1.54 2.73 held", "C -4.44 -1.54 4.63", "Si 0.00 -0.00 5.26", "C -5.32 3.07 7.15", "Si -3.55 -3.07 7.80", "C -3.55 -3.06 9.72", "Si -5.32 -3.08 10.39", "O -5.33 -3.08 12.04", "C -2.66 -1.54 2.10 held", "H -2.66 -1.54 1.00 held", "Si -1.78 0.00 2.73 held", "C -1.77 0.00 4.63", "Si -2.66 -1.54 5.26", "C -2.66 -1.54 7.16", "Si -0.88 -1.53 7.80", "C -0.87 -1.54 9.71", "Si -2.65 -1.51 10.28", "O -2.59 -1.37 11.94", "H -3.49 -1.36 12.33", "C 0.00 -3.08 2.10 held", "H 0.00 -3.07 1.00 held", "Si -4.44 1.54 2.73 held", "C -4.44 1.54 4.62", "Si -0.00 -3.07 5.26", "C -5.33 -0.00 7.15", "Si -3.55 0.01 7.77", "C -3.55 0.01 9.66", "Si -5.32 -0.03 10.27", "O -5.24 -0.15 11.93", "H -0.77 -3.52 12.31", "Si 0.07 -0.13 13.72", "C 1.57 0.78 14.38", "C 0.14 -1.85 14.43", "C -1.40 0.68 14.61", "C -1.07 0.98 16.09", "C -2.28 1.50 16.88", "C -1.90 2.42 18.04", "C -3.08 3.22 18.60", "C -2.66 4.27 19.63", "C -3.82 5.16 20.09", "C -3.40 6.21 21.12", "C -4.55 7.09 21.60", "C -4.14 8.14 22.63", "C -5.30 9.02 23.10", "C -4.88 10.08 24.11", "H 2.51 0.41 13.96", "H 1.50 1.86 14.23", "H 1.59 0.63 15.47", "H -0.77 -2.44 14.21", "H 1.01 -2.40 14.07", "H 0.22 -1.74 15.52", "H -2.26 -0.00 14.56", "H -1.72 1.62 14.14", "H -0.65 0.09 16.59", "H -0.29 1.76 16.12", "H -2.90 0.65 17.25", "H -2.93 2.06 16.19", "H -1.40 1.86 18.84", "H -1.15 3.15 17.66", "H -3.61 3.72 17.77", "H -3.82 2.53 19.06", "H -2.19 3.78 20.50", "H -1.87 4.91 19.18", "H -4.27 5.66 19.22", "H -4.62 4.52 20.52", "H -2.93 5.71 21.99", "H -2.61 6.85 20.69", "H -5.02 7.59 20.73", "H -5.35 6.44 22.04", "H -3.68 7.64 23.50", "H -3.35 8.78 22.19", "H -5.76 9.51 22.22", "H -6.09 8.38 23.53", "H -4.46 9.62 25.02", "H -4.11 10.75 23.69", "H -5.74 10.70 24.42"]}, "run_times": ["rev-vdW-DF2 relaxation of a molecule in VASP, with the learned potential PET-MAD-S choosing the steps, 4 runs (55 atoms): 516 to 1,080 s each on 32 vCPUs (AMD EPYC).", "single points of a molecule in VASP, in rev-vdW-DF2, optB88-vdW, BEEF-vdW (55 atoms): 659 s on 32 vCPUs (AMD EPYC).", "single points of a molecule in VASP, in r²SCAN+rVV10 (55 atoms): 802 s on 32 vCPUs (Intel Xeon).", "rev-vdW-DF2 relaxation of a molecule in VASP, with the learned potential PET-MAD-S choosing the steps (10 atoms): 458 s on 8 vCPUs (AMD EPYC).", "single points of a molecule in VASP, in rev-vdW-DF2, optB88-vdW, BEEF-vdW (10 atoms): 708 s on 8 vCPUs (AMD EPYC).", "single points of a molecule in VASP, in r²SCAN+rVV10 (10 atoms): 599 s on 8 vCPUs (AMD EPYC).", "search over packings with the learned potential PET-MAD-S and D3, 3 runs (89 to 111 atoms): 649 to 775 s each on 16 vCPUs (AMD EPYC).", "rev-vdW-DF2 relaxation in VASP, with the learned potential PET-MAD-S choosing the steps, 14 runs (55 to 111 atoms): 244 to 641 s each on 32 vCPUs (AMD EPYC, Intel Xeon).", "rev-vdW-DF2 relaxation in VASP, with the learned potential PET-MAD-S choosing the steps, 2 runs (44 atoms): 324 to 700 s each on 16 vCPUs (AMD EPYC, Intel Xeon).", "single points in VASP, in rev-vdW-DF2, optB88-vdW, BEEF-vdW, 5 runs (55 to 111 atoms): 317 to 428 s each on 32 vCPUs (AMD EPYC, Intel Xeon).", "single points in VASP, in r²SCAN+rVV10, 6 runs (44 to 111 atoms): 292 to 643 s each on 32 vCPUs (AMD EPYC, Intel Xeon).", "single points in VASP, in rev-vdW-DF2, with spin, 3 runs (89 to 111 atoms): 238 to 495 s each on 32 vCPUs (AMD EPYC, Intel Xeon).", "single points in VASP, in rev-vdW-DF2, optB88-vdW, BEEF-vdW (44 atoms): 367 s on 16 vCPUs (Intel Xeon)."]}